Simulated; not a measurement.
{"formula": "Rb6LuS4", "space_group": "P6_3mc", "property": "plasma frequency and Fermi velocity", "method": {"name": "r²SCAN+rVV10", "program": "The DFT code and BoltzTraP2 26.3.1", "known_error": "In our tests on 28 metals, its plasma frequencies missed the measured ones by 13% in the median and were mostly too high, most of all in the magnets Fe and FeSn, at 1.7 and 2.6 times the measured."}, "caution": "Some of these results are doubtful; see the notes after them.", "structure": {"cell": {"a": 10.696, "c": 7.925}, "sites": [["Rb", "6c", 0.1334, 0.8666, 0], ["Rb", "6c", 0.4687, 0.5313, 0.3072], ["Lu", "2b", "1/3", "2/3", 0.7082], ["S", "2b", "1/3", "2/3", 0.0282], ["S", "6c", 0.2046, 0.7954, 0.6014]], "relaxed_in": "r²SCAN+rVV10", "starting_structure": "a guess, made by putting other elements into another crystal's structure, and relaxing or resizing it with learned potentials"}, "values": {"plasma_frequency_eV": null, "rms_fermi_velocity_1e5_m_per_s": null, "resistivity_times_mean_free_path_1e-16_ohm_m2": null}, "ground_state": {"method": "r²SCAN+rVV10", "program": "dft", "energy_above_hull_meV_per_atom": 10, "magnetic_order": "none"}, "notes_on_the_results": {"notes": ["The sums over the Fermi surface are at 300 K, without spin–orbit coupling. The plasma frequency is Drude's, unscreened. All electrons are taken to have one mean free path λ, which isn't calculated. Correlations that make electrons heavier are left out. The figures below failed a check, so they are only a guide, and aren't given as values.", "The plasma frequency is 0.19 eV in the ab plane and 1.60 along c, with a root mean square of 0.93. The root-mean-square velocity is 3.28 × 10⁵ m/s. On their own k-mesh, these sums have 0.11 states per eV and atom at the Fermi level.", "The resistivity times λ is 4300 × 10⁻¹⁶ Ω m² in the ab plane and 64.4 along c, with a harmonic mean of 188. A product of over 999 isn't given as a value, since it is only rough, and the k-mesh's noise can make it far too low.", "These figures aren't settled: between the two densest k-meshes that were used, the lowest, the middle and the highest plasma frequency differ by 0.00, 0.00 and 0.16 eV, and their root mean square by 9%.", "A plasma frequency under 0.2 eV may be mostly the k-mesh's noise.", "A check of the slopes at some points suggests that the interpolation makes the plasma frequency about 4% too high.", "The remaining notes are on the crystal's structure and ground state.", "The ground state's bands, in r²SCAN+rVV10, touch or overlap only slightly, and that functional can close a real gap."]}, "run_times": {"this_property": ["r²SCAN+rVV10 single point with band energies, 32 runs (22 atoms, 36 k-points): from 10 s (bands at 20 k-points) to 12 min (bands at 1,496 k-points) on 16 vCPUs, summing to 2.4 h.", "BoltzTraP2, band interpolation and Boltzmann transport, 7 runs (22 atoms, 2 bands): from 2 s (20 irreducible k-points) to 68 s (2,880 irreducible k-points) on 4 vCPUs (AMD EPYC), summing to 95 s.", "BoltzTraP2, band interpolation and Boltzmann transport, 2 runs (22 atoms, 2 bands): 6.0 min (7,956 irreducible k-points) and 32 min (16,456 irreducible k-points) on 32 vCPUs (Intel Xeon).", "Together these used 59 vCPU-hours."]}}